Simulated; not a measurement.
{"formula": "BaCuH3", "space_group": "Cmc2_1", "property": "band gap", "method": {"name": "HSE06, without phonons or spin–orbit coupling, but for the values that name the coupling", "program": "dft", "known_error": "In our tests on 80 compounds of Cu or Ag, HSE06 missed the measured gap by 0.35 eV on average, and was usually too narrow."}, "notes": ["Coordinates of k are in the reciprocal axes of the conventional cell."], "values": {"band_gap_eV": 2.44, "gap_type": "direct", "valence_top_at": "zone-boundary point k = (0, 1, 0)", "conduction_bottom_at": "zone-boundary point k = (0, 1, 0)", "least_direct_gap_eV": 2.44, "band_gap_with_spin_orbit_eV": 2.44}, "structure": {"cell": {"a": 5.19, "b": 11.319, "c": 4.832}, "sites": [["Ba", "4a", 0, 0.1392, 0], ["Cu", "4a", 0, 0.4338, 0.0381], ["H", "4a", 0, 0.4374, 0.3861], ["H", "8b", 0.2457, 0.1466, 0.4922]], "relaxed_in": "r²SCAN", "starting_structure": "a guess, made by putting other elements into another crystal's structure, and relaxing or resizing it with learned potentials"}, "ground_state": {"method": "r²SCAN", "program": "dft", "energy_above_hull_meV_per_atom": 0, "band_gap_eV": 1.78, "magnetic_order": "none"}, "notes_on_the_results": {"notes": ["Spin–orbit coupling doesn't change the gap in r²SCAN on this structure, and so is taken not to change HSE06's."]}, "run_times": {"this_property": ["HSE06 single point with band energies (10 atoms, 90 k-points, bands at 7 k-points): 14 s on 16 vCPUs (AMD EPYC).", "r²SCAN+SOC single point with band energies (10 atoms, 64 k-points, with a search for the band edges over many further k-points): 17 s on 16 vCPUs (AMD EPYC).", "Together these used 8.3 vCPU-minutes.", "Of these, the runs added for a study of the band edges with spin–orbit coupling (methods run: r²SCAN+SOC) used 4.5 vCPU-minutes.", "A calculation may also rest on runs that weren't added for it."]}}